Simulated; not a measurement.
{"series": "Pairs of B on a site of C with a defect on a site of Si in 3C-SiC, at the charge 0", "what_changes": "the partner", "about": "These values are gathered from the members' own records, and the series may have further members that aren't given here. A pair of members is compared in the methods that have both. The methods disagree on it if two put it in opposite orders, each by more than any stated margin, and it's otherwise too close to tell if one is within that margin. Signs are counted likewise. A percentage is null where the mean size is within the margin. Agreement between methods doesn't show that they're right.", "quantities": [{"quantity": "the relaxation volume, in Å³", "methods_and_checks": ["Plane-wave PAW DFT, from supercells' stresses, with each method on its own lattice. Against measurements, and as a share of their mean size, HSE06 missed the volumes of 12 dopants in Si, Ge, GaAs and diamond by 20% on average, the pressure shifts of 16 levels in Si, Ge, GaAs and InP by 19%, and the traceless dipoles of 6 defects in Si and diamond by 26%, with every clear sign right. Most of those levels' shifts are largely the band's own. No other host was checked, and so no oxide or nitride."], "members": [{"member": "Al on a site of Si", "HSE06": 8.3, "DD-r²SCAN": 8.4, "r²SCAN": 8.2}, {"member": "B on a site of Si", "HSE06": 0.0, "DD-r²SCAN": 0.2, "r²SCAN": 0.0}, {"member": "P on a site of Si", "HSE06": 2.4, "DD-r²SCAN": 2.5, "r²SCAN": 2.5}], "agreement": {"margin": 0.7, "all methods": {"on_each_member's_sign": {"agree": 2, "disagree": 0, "too_close_to_tell": 1}, "on_each_pair's_order": {"agree": 3, "disagree": 0}}, "DD-r²SCAN against HSE06": {"on_each_member's_sign": {"agree": 2, "disagree": 0, "too_close_to_tell": 1}, "on_each_pair's_order": {"agree": 3, "disagree": 0}, "mean_difference": 0.133, "mean_absolute_difference_as_percent_of_the_mean_size": 3.7, "mean_absolute_difference_in_changes_between_members_as_percent_of_their_mean_size": 1.2}, "r²SCAN against HSE06": {"on_each_member's_sign": {"agree": 2, "disagree": 0, "too_close_to_tell": 1}, "on_each_pair's_order": {"agree": 3, "disagree": 0}, "mean_difference": 0.0, "mean_absolute_difference_as_percent_of_the_mean_size": 1.9, "mean_absolute_difference_in_changes_between_members_as_percent_of_their_mean_size": 2.4}}}]}